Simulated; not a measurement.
{"material": "P4₂/mnm MgF₂(100) on Cmcm TlI(010)", "family": "junctions of semiconductors and insulators", "design": {"substrate": "TlI", "film": "MgF2", "fit": 1}, "method": "One abrupt interface between two stoichiometric slabs in vacuum, at 0 K, with the film strained to the substrate. Indices are on the axes of each space group's standard setting. Each crystal was relaxed beforehand in r²SCAN+rVV10 in VASP. The learned potential PET-MAD ranked its faces and endings, and with D3 chose the arrangement, and but for magnetic metals and some other magnets set the film's thinning and inner displacements and each slab's far face, which DFT holds as they are. r²SCAN+rVV10 in our DFT code (PAW, 480 eV, dipole correction) relaxed up to 6 Å on each side of the interface, and the same atoms of each slab alone, for up to three pairs of endings. The values are those of the pair with the highest work of separation less the cost of its two cuts, which is the potential's less what the bare slabs gain in DFT. Band edges are those of the unstrained bulk crystals in HSE06, plus any spin–orbit shift, lined up by the atoms' potentials in each slab's middle, and followed to the interface along any field there. The spin–orbit shifts of TlI are HSE06's own, on that build. They're how far the whole zone's edges move, against the mean potential, when the coupling is turned on.", "check_against_measurements": {"summary": "The valence offsets were compared with published measurements on 103 pairs, whatever face was measured, and the conduction offsets on 40, many of them derived from measured gaps. They were 0.91 and 0.93 eV off (root mean square). Half of the valence offsets were within 0.38 eV, but 19 missed by over 1 eV, and the worst by 3.9 eV. Sorted afterwards, those with a face that is said to be made neutral by a partly filled plane, or with a warning of a field, did no better than predicting no change, and those with a gap of over 6 eV were about 1.2 eV off. The work and the dipole are unchecked. About a fifth of the library was added after this comparison: most of its magnets, ordered alloys and semimetals, every crystal of over 24 atoms, and those with Pr, Nd or a noble gas.", "properties": {"valence offset": {"bar": "missed, with a mean error in a change of 0.92 eV, against a bar of 0.35 and 1.76 for predicting no change", "least_change_taken_as_resolved": "0.95 eV"}, "conduction offset": {"bar": "missed, with a mean error in a change of 0.70 eV, against a bar of 0.35 and 1.42 for predicting no change", "least_change_taken_as_resolved": "0.95 eV"}}}, "known_limit": "Our DFT code often warns that a k-mesh, which is shifted off Γ, lacks the crystal's symmetry. For 107 bulk crystals with that warning, the HSE06 gaps were within 0.1 eV of VASP's. Its effect on the slabs is untested.", "warnings": ["Nothing tests how far the two crystals would react in time, or whether this interface could be grown. Other faces, endings or oxygen contents can give very different values."], "caution": "Some of these results are doubtful; see the notes after them.", "substrate": {"formula": "TlI", "space_group": "Cmcm", "lattice_lengths_A": [4.593, 12.852, 5.215], "face": "(010)", "cells_in_the_ending": 1, "outer_planes_before_relaxing": "Tl, I at 0.4 Å", "on_the_relaxed_bare_face": "each element's outermost atom lies at a depth of 0.0 Å for Tl and 0.3 Å for I", "hse06_gap_eV": 2.14, "r2scan_rvv10_gap_without_spin_orbit_coupling_eV": 2.4, "spin_orbit_coupling_included": true, "bare_ionisation_energy_eV": 5.26, "bare_electron_affinity_eV": 3.12}, "film": {"formula": "MgF2", "space_group": "P4_2/mnm", "lattice_lengths_A": [4.586, 4.586, 3.027], "face": "(100)", "cells_in_the_ending": 1, "outer_planes_before_relaxing": "F, Mg at 0.9 Å, F at 1.8 Å, F at 2.3 Å", "on_the_relaxed_bare_face": "each element's outermost atom lies at a depth of 0.0 Å for F and 0.9 Å for Mg", "note": "The lattice lengths are the unstrained crystal's, and the bare levels the strained film's.", "hse06_gap_eV": 9.63, "r2scan_rvv10_gap_without_spin_orbit_coupling_eV": 8.14, "spin_orbit_coupling_included": false, "bare_ionisation_energy_eV": 11.41, "bare_electron_affinity_eV": 1.78}, "fit": "5 cells of MgF₂(100) on 3 of TlI(010), with [010] along [100], in 71.9 Å² and 156 atoms; the film is strained by +3.4% and +0.1% in the plane and −1.5% along its normal", "values": {"valence_offset_eV": -5.85, "conduction_offset_eV": 1.64, "work_of_separation_J_per_m2": 0.25, "shortest_distance_across_A": 2.76, "interface_dipole_eV": 0.29, "alignment": "straddling (type I), with the lower conduction edge in TlI and the higher valence edge in TlI"}, "standard_errors": {}, "definitions": {"valence_offset_eV": "The film's valence edge less the substrate's.", "conduction_offset_eV": "The film's conduction edge less the substrate's.", "work_of_separation_J_per_m2": "The energy to part the interface into two relaxed slabs, with the film still strained.", "shortest_distance_across_A": "The shortest distance between an atom of the substrate and one of the film.", "interface_dipole_eV": "How far joining raises the film's levels against the substrate's, from where a common vacuum level puts them."}, "search": ["the learned potential PET-MAD, with D3's dispersion, relaxed 32 placings, and has a work of separation of 0.26 J/m² for this one", "TlI ends, before relaxing and in one cell of its face, in Tl, I at 0.4 Å", "MgF₂ ends, before relaxing and in one cell of its face, in F, Mg at 0.9 Å, F at 1.8 Å, F at 2.3 Å"], "other_endings": [], "bonding": "shortest distance across 2.76 Å (F–Tl, the film's atom first); contacts within 1.17 times their covalent radii and 0.7 Å of both atoms' shortest: none", "structure": {"cell_A": [[4.593, 0.0, 0.0], [0.0, 15.646, 0.0], [0.0, 0.0, 50.4]], "symbols": "Tl I I Tl Tl I I Tl Tl I I Tl Tl I I Tl Tl I I Tl Tl I I Tl Tl I I Tl Tl I I Tl Tl I I Tl F Mg F F Mg F F Mg F F Mg F F Mg F F Mg F F Mg F F Mg F F Mg F F Mg F F Mg F F Mg F F Mg F F Mg F F Mg F F Mg F F Mg F F Mg F F Mg F F Mg F F Mg F F Mg F F Mg F F Mg F F Mg F F Mg F F Mg F F Mg F F Mg F F Mg F F Mg F F Mg F F Mg F F Mg F F Mg F F Mg F F Mg F F Mg F F Mg F F Mg F", "substrate_atoms": 36, "positions_from_the_learned_potential_A": [[2.29, 3.9, 6.73], [4.59, 1.3, 7.09], [2.3, 3.92, 10.04], [0.0, 1.31, 10.4], [4.59, 3.91, 13.14], [2.3, 1.3, 13.54], [0.0, 3.91, 16.46], [2.3, 1.3, 16.86], [2.3, 3.9, 19.69], [0.01, 1.29, 19.92], [2.31, 3.94, 23.04], [4.58, 1.33, 23.29], [2.29, 9.11, 6.73], [4.59, 6.52, 7.09], [2.3, 9.13, 10.04], [0.0, 6.52, 10.4], [4.59, 9.13, 13.14], [2.3, 6.52, 13.54], [0.0, 9.13, 16.46], [2.3, 6.52, 16.86], [2.3, 9.13, 19.68], [0.01, 6.51, 19.77], [2.31, 9.08, 23.02], [4.58, 6.5, 23.11], [2.29, 14.33, 6.73], [4.59, 11.73, 7.09], [2.3, 14.35, 10.04], [0.0, 11.74, 10.4], [4.59, 14.34, 13.14], [2.3, 11.73, 13.54], [0.0, 14.34, 16.46], [2.3, 11.73, 16.86], [2.3, 14.34, 19.89], [0.01, 11.74, 19.9], [2.33, 14.32, 23.33], [4.59, 11.66, 23.28], [2.78, 4.89, 43.67], [3.37, 6.45, 42.72], [4.44, 4.89, 41.87], [2.08, 6.45, 41.28], [1.14, 4.89, 40.41], [0.23, 6.46, 39.53], [2.53, 4.89, 39.01], [3.44, 6.46, 38.13], [4.35, 4.89, 37.25], [2.05, 6.45, 36.75], [1.14, 4.89, 35.87], [0.24, 6.46, 34.99], [2.53, 4.89, 34.49], [3.44, 6.46, 33.61], [4.35, 4.89, 32.73], [2.05, 6.45, 32.23], [1.14, 4.89, 31.36], [0.23, 6.45, 30.46], [2.5, 4.89, 29.93], [3.44, 6.45, 29.08], [4.38, 4.89, 28.21], [2.16, 6.46, 27.58], [1.09, 4.87, 26.77], [0.46, 6.46, 25.83], [2.78, 8.02, 43.67], [3.37, 9.58, 42.72], [4.44, 8.02, 41.87], [2.08, 9.58, 41.28], [1.14, 8.02, 40.41], [0.23, 9.58, 39.53], [2.53, 8.02, 39.01], [3.44, 9.59, 38.13], [4.35, 8.02, 37.25], [2.05, 9.58, 36.75], [1.14, 8.02, 35.87], [0.24, 9.59, 34.99], [2.53, 8.02, 34.49], [3.44, 9.59, 33.61], [4.35, 8.02, 32.73], [2.05, 9.58, 32.23], [1.14, 8.02, 31.36], [0.23, 9.58, 30.47], [2.5, 8.02, 29.93], [3.44, 9.58, 29.1], [4.38, 8.02, 28.21], [2.17, 9.58, 27.59], [1.09, 8.04, 26.78], [0.41, 9.61, 25.88], [2.78, 11.15, 43.67], [3.37, 12.71, 42.72], [4.44, 11.15, 41.87], [2.08, 12.71, 41.28], [1.14, 11.15, 40.41], [0.23, 12.71, 39.53], [2.53, 11.15, 39.01], [3.44, 12.71, 38.13], [4.35, 11.15, 37.25], [2.05, 12.71, 36.75], [1.14, 11.15, 35.87], [0.24, 12.72, 34.99], [2.53, 11.15, 34.49], [3.44, 12.71, 33.61], [4.35, 11.15, 32.73], [2.05, 12.71, 32.23], [1.14, 11.15, 31.36], [0.23, 12.72, 30.46], [2.5, 11.15, 29.92], [3.44, 12.72, 29.07], [4.38, 11.15, 28.24], [2.17, 12.72, 27.57], [1.09, 11.14, 26.84], [0.41, 12.66, 25.86], [2.78, 14.28, 43.67], [3.37, 0.2, 42.72], [4.44, 14.28, 41.87], [2.08, 0.2, 41.28], [1.14, 14.28, 40.41], [0.23, 0.2, 39.53], [2.53, 14.28, 39.01], [3.44, 0.2, 38.13], [4.35, 14.28, 37.25], [2.05, 0.19, 36.75], [1.14, 14.28, 35.87], [0.24, 0.2, 34.99], [2.53, 14.28, 34.49], [3.44, 0.2, 33.61], [4.35, 14.28, 32.73], [2.05, 0.19, 32.23], [1.14, 14.28, 31.36], [0.23, 0.19, 30.46], [2.51, 14.28, 29.92], [3.44, 0.19, 29.07], [4.4, 14.28, 28.18], [2.17, 0.19, 27.56], [1.09, 14.28, 26.7], [0.4, 0.25, 25.86], [2.78, 1.76, 43.67], [3.37, 3.33, 42.72], [4.44, 1.76, 41.87], [2.08, 3.33, 41.28], [1.14, 1.76, 40.41], [0.23, 3.33, 39.53], [2.53, 1.76, 39.01], [3.44, 3.33, 38.13], [4.35, 1.76, 37.25], [2.05, 3.32, 36.75], [1.14, 1.76, 35.87], [0.24, 3.33, 34.99], [2.53, 1.77, 34.49], [3.44, 3.33, 33.61], [4.35, 1.76, 32.73], [2.05, 3.32, 32.23], [1.14, 1.76, 31.36], [0.23, 3.33, 30.47], [2.49, 1.76, 29.92], [3.44, 3.33, 29.1], [4.38, 1.77, 28.24], [2.17, 3.33, 27.59], [1.1, 1.77, 26.84], [0.41, 3.29, 25.88]], "relaxed_positions_A": [[2.29, 3.9, 6.73], [4.59, 1.3, 7.09], [2.3, 3.92, 10.04], [0.0, 1.31, 10.4], [4.59, 3.91, 13.14], [2.3, 1.3, 13.54], [0.0, 3.91, 16.46], [2.3, 1.3, 16.86], [2.3, 3.9, 19.66], [0.0, 1.28, 19.94], [2.29, 3.95, 23.07], [4.55, 1.37, 23.3], [2.29, 9.11, 6.73], [4.59, 6.52, 7.09], [2.3, 9.13, 10.04], [0.0, 6.52, 10.4], [4.59, 9.13, 13.14], [2.3, 6.52, 13.54], [0.0, 9.13, 16.46], [2.3, 6.52, 16.86], [2.3, 9.13, 19.64], [0.0, 6.51, 19.79], [2.29, 9.08, 23.04], [4.54, 6.52, 23.09], [2.29, 14.33, 6.73], [4.59, 11.73, 7.09], [2.3, 14.35, 10.04], [0.0, 11.74, 10.4], [4.59, 14.34, 13.14], [2.3, 11.73, 13.54], [0.0, 14.34, 16.46], [2.3, 11.73, 16.86], [2.29, 14.34, 19.83], [0.0, 11.75, 19.93], [2.31, 14.33, 23.42], [4.55, 11.65, 23.27], [2.79, 4.89, 43.62], [3.38, 6.45, 42.67], [4.44, 4.89, 41.82], [2.08, 6.45, 41.22], [1.15, 4.89, 40.35], [0.23, 6.46, 39.48], [2.54, 4.89, 38.96], [3.45, 6.46, 38.08], [4.35, 4.89, 37.2], [2.06, 6.45, 36.7], [1.15, 4.89, 35.82], [0.25, 6.46, 34.94], [2.54, 4.89, 34.44], [3.45, 6.46, 33.56], [4.35, 4.89, 32.68], [2.06, 6.45, 32.18], [1.15, 4.89, 31.3], [0.23, 6.46, 30.43], [2.52, 4.89, 29.88], [3.45, 6.45, 29.01], [4.41, 4.89, 28.18], [2.17, 6.45, 27.52], [1.09, 4.87, 26.71], [0.44, 6.46, 25.81], [2.79, 8.02, 43.62], [3.38, 9.58, 42.67], [4.44, 8.02, 41.82], [2.08, 9.58, 41.22], [1.15, 8.02, 40.35], [0.23, 9.58, 39.48], [2.54, 8.02, 38.96], [3.45, 9.59, 38.08], [4.35, 8.02, 37.2], [2.06, 9.58, 36.7], [1.15, 8.02, 35.82], [0.25, 9.59, 34.94], [2.54, 8.02, 34.44], [3.45, 9.59, 33.56], [4.35, 8.02, 32.68], [2.06, 9.58, 32.18], [1.15, 8.02, 31.3], [0.23, 9.58, 30.44], [2.52, 8.01, 29.88], [3.45, 9.58, 29.04], [4.41, 8.01, 28.18], [2.18, 9.57, 27.55], [1.09, 8.04, 26.72], [0.37, 9.62, 25.88], [2.79, 11.15, 43.62], [3.38, 12.71, 42.67], [4.44, 11.15, 41.82], [2.08, 12.71, 41.22], [1.15, 11.15, 40.35], [0.23, 12.71, 39.48], [2.54, 11.15, 38.96], [3.45, 12.72, 38.08], [4.35, 11.15, 37.2], [2.06, 12.71, 36.7], [1.15, 11.15, 35.82], [0.25, 12.72, 34.94], [2.54, 11.15, 34.44], [3.45, 12.72, 33.56], [4.35, 11.15, 32.68], [2.06, 12.71, 32.18], [1.15, 11.15, 31.3], [0.23, 12.72, 30.43], [2.51, 11.15, 29.88], [3.46, 12.73, 29.01], [4.41, 11.14, 28.23], [2.18, 12.71, 27.51], [1.1, 11.14, 26.8], [0.35, 12.65, 25.87], [2.79, 14.28, 43.62], [3.38, 0.2, 42.67], [4.44, 14.28, 41.82], [2.08, 0.2, 41.22], [1.15, 14.28, 40.35], [0.23, 0.2, 39.48], [2.54, 14.28, 38.96], [3.45, 0.2, 38.08], [4.35, 14.28, 37.2], [2.06, 0.19, 36.7], [1.15, 14.28, 35.82], [0.25, 0.2, 34.94], [2.54, 14.28, 34.44], [3.45, 0.2, 33.56], [4.35, 14.28, 32.68], [2.06, 0.19, 32.18], [1.15, 14.28, 31.3], [0.23, 0.19, 30.43], [2.53, 14.28, 29.88], [3.46, 0.18, 29.01], [4.43, 14.28, 28.15], [2.18, 0.2, 27.51], [1.09, 14.28, 26.62], [0.34, 0.27, 25.88], [2.79, 1.76, 43.62], [3.38, 3.33, 42.67], [4.44, 1.76, 41.82], [2.08, 3.33, 41.22], [1.15, 1.76, 40.35], [0.23, 3.33, 39.48], [2.54, 1.76, 38.96], [3.45, 3.33, 38.08], [4.35, 1.76, 37.2], [2.06, 3.32, 36.7], [1.15, 1.76, 35.82], [0.25, 3.33, 34.94], [2.54, 1.77, 34.44], [3.45, 3.33, 33.56], [4.35, 1.76, 32.68], [2.06, 3.32, 32.18], [1.15, 1.76, 31.3], [0.23, 3.33, 30.44], [2.51, 1.76, 29.87], [3.45, 3.33, 29.04], [4.41, 1.77, 28.23], [2.18, 3.34, 27.55], [1.1, 1.77, 26.81], [0.37, 3.28, 25.88]], "largest_force_eV_per_A": 0.063}, "notes_on_the_results": {"warnings": ["The comparison with measurements had no search of the whole zone, and took every spin–orbit shift from r²SCAN, so it doesn't test how the edges of TlI are found here."]}, "run_times": ["structure search with the learned potential PET-MAD and D3 (156 atoms): 350 s on 16 vCPUs (AMD EPYC).", "r²SCAN+rVV10 potentials and edges of a bulk crystal in our DFT code, 2 runs (4 to 6 atoms): 3 to 6 s each on 16 vCPUs (AMD EPYC).", "HSE06 band edges of a bulk crystal in our DFT code, 2 runs (4 to 6 atoms): 5 to 13 s each on 16 vCPUs (AMD EPYC, Intel Xeon).", "r²SCAN+rVV10 relaxation of a slab in our DFT code, 3 runs (36 to 156 atoms): 45 to 1,109 s each on 16 vCPUs (Intel Xeon).", "r²SCAN+rVV10 single point of a slab in our DFT code, 3 runs (36 to 156 atoms): 57 to 275 s each on 16 vCPUs (Intel Xeon).", "HSE06 band edges of TlI, at listed points and over the zone, in our DFT code (4 atoms): 14 s on 16 vCPUs (Intel Xeon).", "HSE06 band edges of TlI over the zone, without and with spin–orbit coupling, each started from r²SCAN, in our DFT code (4 atoms): 87 s on 16 vCPUs (Intel Xeon).", "HSE06 band edges of MgF₂, at listed points and over the zone, in our DFT code (6 atoms): 9 s on 16 vCPUs (AMD EPYC)."]}